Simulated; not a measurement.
{"series": "Reactions of TaH2Cl3 in the gas: exchange at Ta–Cl", "what_changes": "the other molecule", "about": "These values are gathered from the members' own records, and the series may have further members that aren't given here. A pair of members is compared in the methods that have both. The methods disagree on it if two put it in opposite orders, each by more than any stated margin, and it's otherwise too close to tell if one is within that margin. Signs are counted likewise. A percentage is null where the mean size is within the margin. Agreement between methods doesn't show that they're right.", "quantities": [{"quantity": "the reaction's enthalpy at 298 K, in kJ/mol", "methods_and_checks": ["Single points in def2-TZVPD in PySCF, on ωB97X-D3(BJ) structures (or in a few cases ωB97X-V's) that the learned potential OrbMol-v2 proposed, with harmonic thermal terms. Each is one reaction of free molecules in the gas, which was listed by rule, and the pair may react faster in another way. Against measurements on small molecules, ωB97M-V missed three of our five marks. Its reaction enthalpies are off by 7 kJ/mol on average (8%) in 27 cases with no transition metal, which passed, and by 20 (24%) in 14 with one, which missed. Its 16 rates of abstraction are off threefold on average, which passed. Its 12 other rates are off twentyfold, and their changes between like cases by 106%, which missed. The worst are its only two of transition metals: Ti(NMe2)4 with NH3 is ten million times too slow, for no known reason, and Fe(CO)4 with H2, which changes spin, 20,000 times too fast. Its 20 activation energies are off by 7 kJ/mol (42%), which missed. In that order CCSD(T), which lacks that Ti case, is off by 6%, 16%, elevenfold, eightfold and 21%. Four more cases have no calculated rate. Nearly all the rates are of silanes and germanes, and none is of Mo, W, Ru, Rh or Ir, nor of an exchange between centres, a silylation, an addition to an oxo or a transfer of O."], "members": [{"member": "TaH2Cl3 + AlH3 → TaH3Cl2 + AlH2Cl", "note": "Its own record has doubts.", "ωB97M-V": -18.6, "PW6B95-D3(BJ)": -8.5, "PBE0-D3(BJ)": -11.4, "r²SCAN-D4": -5.9}, {"member": "TaH2Cl3 + BH3 → TaH3Cl2 + BH2Cl", "note": "Its own record has doubts.", "ωB97M-V": 45.6, "PW6B95-D3(BJ)": 53.2, "PBE0-D3(BJ)": 48.9, "r²SCAN-D4": 58.1}, {"member": "TaH2Cl3 + H2 → TaH3Cl2 + HCl", "ωB97M-V": 132.2, "PW6B95-D3(BJ)": 144.9, "PBE0-D3(BJ)": 138.2, "r²SCAN-D4": 153.2}, {"member": "TaH2Cl3 + SiH4 → TaH3Cl2 + SiH3Cl", "ωB97M-V": 57.7, "PW6B95-D3(BJ)": 68.8, "PBE0-D3(BJ)": 65.0, "r²SCAN-D4": 74.2}], "agreement": {"margin": 4.0, "all methods": {"on_each_member's_sign": {"agree": 4, "disagree": 0}, "on_each_pair's_order": {"agree": 6, "disagree": 0}}, "PW6B95-D3(BJ) against ωB97M-V": {"on_each_member's_sign": {"agree": 4, "disagree": 0}, "on_each_pair's_order": {"agree": 6, "disagree": 0}, "mean_difference": 10.4, "mean_absolute_difference_as_percent_of_the_mean_size": 16.3, "mean_absolute_difference_in_changes_between_members_as_percent_of_their_mean_size": 3.5}, "PBE0-D3(BJ) against ωB97M-V": {"on_each_member's_sign": {"agree": 4, "disagree": 0}, "on_each_pair's_order": {"agree": 6, "disagree": 0}, "mean_difference": 5.95, "mean_absolute_difference_as_percent_of_the_mean_size": 9.4, "mean_absolute_difference_in_changes_between_members_as_percent_of_their_mean_size": 2.8}, "r²SCAN-D4 against ωB97M-V": {"on_each_member's_sign": {"agree": 4, "disagree": 0}, "on_each_pair's_order": {"agree": 6, "disagree": 0}, "mean_difference": 15.7, "mean_absolute_difference_as_percent_of_the_mean_size": 24.7, "mean_absolute_difference_in_changes_between_members_as_percent_of_their_mean_size": 6.3}}}, {"quantity": "the enthalpy of the fastest path's highest saddle over the free reactants at 298 K, in kJ/mol", "methods_and_checks": ["Single points in def2-TZVPD in PySCF, on ωB97X-D3(BJ) structures (or in a few cases ωB97X-V's) that the learned potential OrbMol-v2 proposed, with harmonic thermal terms. Each is one reaction of free molecules in the gas, which was listed by rule, and the pair may react faster in another way. Against measurements on small molecules, ωB97M-V missed three of our five marks. Its reaction enthalpies are off by 7 kJ/mol on average (8%) in 27 cases with no transition metal, which passed, and by 20 (24%) in 14 with one, which missed. Its 16 rates of abstraction are off threefold on average, which passed. Its 12 other rates are off twentyfold, and their changes between like cases by 106%, which missed. The worst are its only two of transition metals: Ti(NMe2)4 with NH3 is ten million times too slow, for no known reason, and Fe(CO)4 with H2, which changes spin, 20,000 times too fast. Its 20 activation energies are off by 7 kJ/mol (42%), which missed. In that order CCSD(T), which lacks that Ti case, is off by 6%, 16%, elevenfold, eightfold and 21%. Four more cases have no calculated rate. Nearly all the rates are of silanes and germanes, and none is of Mo, W, Ru, Rh or Ir, nor of an exchange between centres, a silylation, an addition to an oxo or a transfer of O."], "members": [{"member": "TaH2Cl3 + H2 → TaH3Cl2 + HCl", "ωB97M-V": 124.7, "PW6B95-D3(BJ)": 133.6, "PBE0-D3(BJ)": 125.5, "r²SCAN-D4": 137.0}, {"member": "TaH2Cl3 + SiH4 → TaH3Cl2 + SiH3Cl", "ωB97M-V": 74.8, "PW6B95-D3(BJ)": 72.7, "PBE0-D3(BJ)": 69.2, "r²SCAN-D4": 78.4}], "agreement": {"margin": 4.0, "all methods": {"on_each_member's_sign": {"agree": 2, "disagree": 0}, "on_each_pair's_order": {"agree": 1, "disagree": 0}}, "PW6B95-D3(BJ) against ωB97M-V": {"on_each_member's_sign": {"agree": 2, "disagree": 0}, "on_each_pair's_order": {"agree": 1, "disagree": 0}, "mean_difference": 3.4, "mean_absolute_difference_as_percent_of_the_mean_size": 5.5, "mean_absolute_difference_in_changes_between_members_as_percent_of_their_mean_size": 22.0}, "PBE0-D3(BJ) against ωB97M-V": {"on_each_member's_sign": {"agree": 2, "disagree": 0}, "on_each_pair's_order": {"agree": 1, "disagree": 0}, "mean_difference": -2.4, "mean_absolute_difference_as_percent_of_the_mean_size": 3.2, "mean_absolute_difference_in_changes_between_members_as_percent_of_their_mean_size": 12.8}, "r²SCAN-D4 against ωB97M-V": {"on_each_member's_sign": {"agree": 2, "disagree": 0}, "on_each_pair's_order": {"agree": 1, "disagree": 0}, "mean_difference": 7.95, "mean_absolute_difference_as_percent_of_the_mean_size": 8.0, "mean_absolute_difference_in_changes_between_members_as_percent_of_their_mean_size": 17.4}}}]}